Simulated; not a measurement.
{"series": "The perfect screw dislocation, in its lowest form found, in diamond-cubic and zinc-blende crystals", "what_changes": "the host", "about": "These values are gathered from the members' own records, and the series may have further members that aren't given here. A pair of members is compared in the methods that have both. The methods disagree on it if two put it in opposite orders, each by more than any stated margin, and it's otherwise too close to tell if one is within that margin. Signs are counted likewise. A percentage is null where the mean size is within the margin. Agreement between methods doesn't show that they're right.", "quantities": [{"quantity": "the excess energy in that array, in eV for each Å of line"}, {"quantity": "how far the array's Kohn–Sham gap lies below the crystal's, in eV", "agreement": {"margin": 0.03, "HSE06 against r²SCAN": {"on_each_pair's_order": {"agree": 141, "disagree": 1, "too_close_to_tell": 29}, "mean_difference": 0.0121, "mean_absolute_difference_as_percent_of_the_mean_size": 8.3}, "dielectric-dependent r²SCAN hybrid against r²SCAN": {"on_each_pair's_order": {"agree": 128, "disagree": 0, "too_close_to_tell": 25}, "mean_difference": 0.0233, "mean_absolute_difference_as_percent_of_the_mean_size": 5.4}}}]}